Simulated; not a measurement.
{"formula": "SnSb4Te7", "space_group": "P2_1/m", "property": "Bader charges", "method": {"name": "r²SCAN+rVV10, with Bader's analysis of the density", "program": "our DFT code", "known_error": "In our tests on over 100 crystals, our DFT code's and VASP's mean charges of an element differed by 0.01 e in the median, and by about 0.3 e at most, in perchlorates, where our DFT code's match a calculation with all the electrons."}, "notes": ["Sites are numbered by element in the order of the structure's list, and are given only where an element's atoms differ by 0.05 e or more.", "A Bader charge is not an oxidation state: in a salt it's usually smaller, and in an alloy it also counts how the atoms share the space.", "Our own script averages the atoms' charges, and gives any maximum of the density on a bond between two like atoms of a non-metal or metalloid to those atoms.", "The values leave out spin–orbit coupling.", "The remaining notes are on the crystal's structure and ground state.", "The ground state's band edges weren't searched for again with spin–orbit coupling, so its gap with that may be too wide. The ground state's two gaps alone don't show whether spin–orbit coupling has inverted the bands.", "Without spin–orbit coupling, a narrow gap in r²SCAN+rVV10 of a compound of Sb, Te, Hg or Tl can be too wide as well as too narrow.", "With spin–orbit coupling a gap in r²SCAN+rVV10 is usually too narrow, unless the bands are inverted, so it needn't be nearer the real one than the gap without."], "caution": "The crystal's structure or ground state is in some doubt; see the notes after the results.", "structure": {"cell": {"a": 11.469, "b": 4.255, "c": 17.214, "beta": 103.36}, "sites": [["Sn", "2e", 0.1396, 0.25, 0.2842], ["Sb", "2e", 0.4169, 0.25, 0.8856], ["Sb", "2e", 0.5302, 0.25, 0.6116], ["Sb", "2e", 0.848, 0.25, 0.0289], ["Sb", "2e", 0.8424, 0.25, 0.4716], ["Te", "2e", -0.0066, 0.25, 0.8899], ["Te", "2e", 0.0507, 0.25, 0.6159], ["Te", "2e", 0.2891, 0.25, 0.448], ["Te", "2e", 0.3647, 0.25, 0.0377], ["Te", "2e", 0.6024, 0.25, 0.3299], ["Te", "2e", 0.7017, 0.25, 0.7605], ["Te", "2e", 0.7605, 0.25, 0.1759]], "relaxed_in": "r²SCAN+rVV10", "starting_structure": "a guess, made by putting other elements into another crystal's structure, and relaxing or resizing it with learned potentials"}, "values": {"mean_charges_e": {"Sn": 0.66, "Sb": 0.6, "Te": -0.44}, "charges_of_unlike_sites_e": {"Sb1": 0.57, "Sb2": 0.56, "Sb3": 0.62, "Sb4": 0.64, "Te1": -0.44, "Te2": -0.46, "Te3": -0.56, "Te4": -0.41, "Te5": -0.39, "Te6": -0.47, "Te7": -0.33}, "mean_basin_volumes_Å3": {"Sn": 29.1, "Sb": 26.9, "Te": 38.9}}, "ground_state": {"method": "r²SCAN+rVV10", "program": "our DFT code", "energy_above_hull_meV_per_atom": 35, "magnetic_order": "none"}, "notes_on_the_results": {"notes": ["The remaining notes are on the crystal's structure and ground state.", "Another structure of this formula, one built by analogy with a form of GeSb₄Te₇, in space group P-3m1, lies 35 meV per atom below the crystal."]}, "run_times": {"this_property": ["Our DFT code, r²SCAN+rVV10 single point with Bader charges (24 atoms, 60 k-points): 56 s on 16 vCPUs (Intel Xeon)."]}}